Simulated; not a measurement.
{"reaction": "Ni(Me-amd)2 + SiH2Cl2 → Ni(Me-amd)Cl + SiH2ClN(C(CH3)(NCH3))(CH3)", "what": "Exchange of ligands in the gas: Me-amd on Ni changes places with Cl on the Si of SiH2Cl2.", "abbreviations": {"Me-amd": "N,N'-dimethylacetamidinate, C4H9N2"}, "about": "One reaction of two uncharged molecules in the gas. The first is a precursor for atomic layer or chemical vapour deposition, a fragment of one or the product of its earlier exchanges, and the other a co-reactant, etchant, by-product or radical that it may meet. Such reactions run where doses overlap, and are only analogues of those on a surface. The reaction was listed by rule, so the same pair may react faster in another way, and its molecules may never have been made. Each is taken as a monomer, though some, such as BH3 and many of Al's, dimerise. Formulas show which atoms are joined, and no multiple bonds.", "method": {"program": "PySCF 2.15.1, in Gaussian basis sets with density fitting. Elements beyond Kr have scalar-relativistic core potentials, and lighter ones no relativity.", "search": "The learned potential OrbMol-v2 searched each molecule's shapes, conformers and spins. It sought the path from random guesses with the bonds half made, and by drawing the free molecules together, and followed each saddle down on both sides. Isomers of one complex are taken to interconvert freely.", "structures": "The lowest few forms of each molecule and the lowest path's saddles were relaxed in ωB97X-D3(BJ), in def2-TZVP with def2-SVP on C and H. So were that path's intermediates, and the reactants' complex and the deepest one where the potential binds them by over 34 kJ/mol, in one whole spin. That functional also gave the harmonic vibrations (by finite differences), the dipoles, the Mayer bond orders and the Hirshfeld charges, whose free atoms are spherical, spin-restricted Hartree–Fock ones.", "energies": "Single points on those structures in def2-TZVPD, with no counterpoise correction. ωB97M-V is the main method, and each molecule has the spin that is lowest in it. Open shells are unrestricted, and so is a singlet saddle, pair's complex or molecule with a partly filled d shell, where ωB97X-D3(BJ) finds that lower. Those states were tested for stability only in that functional, from which the others start. The d⁰ molecules of Cr, Ru and Os were tested too, unless a doubt says otherwise, but are taken as open shells only where all four functionals prefer that by 8 kJ/mol or more, since exact exchange favours it. Other singlet molecules are restricted and untested. r²SCAN has no exact exchange, and usually puts barriers too low. Spin–orbit coupling is left out, but for the levels of free O, OH and halogen atoms, which are from separate first-order PBE0 runs in our DFT code.", "thermal_terms": "Ideal gases at 1 bar, of rigid rotors with unscaled harmonic vibrations, each in one conformer. The entropy of modes under about 100 cm⁻¹ is damped by Grimme's formula. All the methods share these terms.", "rates": "Transition-state theory from the free reactants over each saddle, with Eckart's tunnelling. That is in series with their meeting, as hard spheres 5 Å across, and with the products' parting, by detailed balance with such a meeting (or for a single product, with its falling apart at kT/h). They're forward rates, in the limit of high pressure, with any complex in a steady state. An error of 10 kJ/mol changes one eightfold at 300 °C. The shared entropies' error can be tenfold too, and isn't in the spread."}, "known_errors": ["Against measurements on small molecules, ωB97M-V missed three of our five marks. Its reaction enthalpies are off by 7 kJ/mol on average (8%) in 27 cases with no transition metal, which passed, and by 20 (24%) in 14 with one, which missed. Its 16 rates of abstraction are off threefold on average, which passed. Its 12 other rates are off twentyfold, and their changes between like cases by 106%, which missed. The worst are its only two of transition metals: Ti(NMe2)4 with NH3 is ten million times too slow, for no known reason, and Fe(CO)4 with H2, which changes spin, 20,000 times too fast. Its 20 activation energies are off by 7 kJ/mol (42%), which missed. In that order CCSD(T), which lacks that Ti case, is off by 6%, 16%, elevenfold, eightfold and 21%. Four more cases have no calculated rate. Nearly all the rates are of silanes and germanes, and none is of Mo, W, Ru, Rh or Ir, nor of an exchange between centres, a silylation, an addition to an oxo or a transfer of O.", "In 47 random cases with a rate, most of them small, a separate search from other random starts gave one over ten times higher in 1 (2%), by 300,000 times, and over ten times lower in 2.", "DFT refines only the potential's lowest saddle for a stage, unless that fails. "], "molecules": {"Ni(Me-amd)2": {"spin": "singlet", "other_spins_over_it_kJ_mol": {"triplet": {"ωB97M-V": 24.0, "PW6B95-D3(BJ)": 24.0, "PBE0-D3(BJ)": 18.0, "r²SCAN-D4": 35.5}}, "reacting_bonds": ["Ni–N 1.92 Å, order 0.61; summed over that group's 2 donor atoms, 1.21"], "charges_e": ["Ni +0.18"], "dipole_D": 0.03, "symmetry_number": 2}, "SiH2Cl2": {"spin": "singlet", "reacting_bonds": ["Si–Cl 2.04 Å, order 1.18"], "charges_e": ["Si +0.35"], "dipole_D": 1.23, "symmetry_number": 2}, "Ni(Me-amd)Cl": {"spin": "triplet", "other_spins_over_it_kJ_mol": {"singlet, as one determinant that mixes spins (⟨S²⟩ is 0.62 in ωB97M-V), so the pure spin's gap can be twice this": {"ωB97M-V": 37.9, "PW6B95-D3(BJ)": 32.0, "PBE0-D3(BJ)": 36.0, "r²SCAN-D4": 33.7}}, "reacting_bonds": ["Ni–Cl 2.13 Å, order 0.99"], "charges_e": ["Ni +0.36"], "dipole_D": 6.58, "symmetry_number": 1}, "SiH2ClN(C(CH3)(NCH3))(CH3)": {"spin": "singlet", "reacting_bonds": ["Si–N 1.79 Å, order 0.88; summed over that group's 2 donor atoms, 1.37"], "charges_e": ["Si +0.33"], "dipole_D": 6.37, "symmetry_number": 1}}, "reaction_enthalpy_at_298_K_kJ_mol": {"ωB97M-V": -13.2, "PW6B95-D3(BJ)": -15.5, "PBE0-D3(BJ)": -21.9, "r²SCAN-D4": 0.5, "range": "22.4 kJ/mol, 175% of their mean size", "signs": "too near zero to tell"}, "of_which_zero_point_kJ_mol": 1.3, "reaction_entropy_at_298_K_J_mol_K": 37.8, "ωB97M-V_reaction_free_energy_at_1_bar_kJ_mol": {"100 °C": -27.6, "200 °C": -31.9, "300 °C": -36.3, "400 °C": -40.7}, "paths": [{"whole_spin": "singlet", "tries": 240, "path": "The lowest found. A lower one may exist.", "stages": [{"saddle_between": "an intermediate with both the old and the new bonds and the products' complex, by descents in DFT", "imaginary_mode_cm-1": "64i", "enthalpy_over_the_free_reactants_at_298_K_kJ_mol": {"ωB97M-V": -31.5, "PW6B95-D3(BJ)": -27.3, "PBE0-D3(BJ)": -31.8, "r²SCAN-D4": -13.2, "range": "18.6 kJ/mol, 72% of their mean size", "signs": "agree"}, "of_which_zero_point_kJ_mol": 6.3, "entropy_at_298_K_J_mol_K": -188.5, "parting": ["Ni–N 1.99 Å, order 0.45; summed over that group's 2 donor atoms, 0.64", "Si–Cl 2.62 Å, order 0.42"], "forming": ["Ni–Cl 2.36 Å, order 0.50", "Si–N 1.78 Å, order 0.87"], "charge_on_the_first_reactants_atoms_e": 0.34, "spin_on_them": -0.05, "structure_Å": "Ni 0.00 0.00 0.00; C -1.72 1.28 2.38; H -2.63 0.65 2.40; H -1.04 0.90 3.16; H -2.01 2.30 2.68; N -1.04 1.26 1.11; C -1.65 1.66 -0.01; C -3.00 2.31 -0.06; H -3.78 1.53 0.00; H -3.14 2.87 -0.99; H -3.14 2.99 0.80; N -0.93 1.32 -1.07; C -1.47 1.32 -2.41; H -2.34 0.64 -2.52; H -1.77 2.33 -2.74; H -0.70 0.96 -3.11; C 2.87 0.72 -1.09; H 3.95 0.51 -1.19; H 2.52 1.17 -2.03; H 2.70 1.45 -0.28; N 2.07 -0.49 -0.83; C 2.27 -1.08 0.46; C 3.60 -1.72 0.76; H 3.69 -2.06 1.80; H 4.41 -1.01 0.54; H 3.74 -2.58 0.09; N 1.23 -1.01 1.18; C 1.06 -1.59 2.50; H 1.96 -2.10 2.88; H 0.23 -2.31 2.44; H 0.77 -0.79 3.20; Cl 3.75 -1.58 -3.09; Si 1.81 -1.62 -2.18; H 1.82 -3.03 -1.79; H 1.05 -1.01 -3.27; Cl -0.60 -1.93 -1.21"}], "lowest_complexes_found": [{"what": "the products' complex", "enthalpy_over_the_free_reactants_at_298_K_kJ_mol": {"ωB97M-V": -100.2, "PW6B95-D3(BJ)": -96.3, "PBE0-D3(BJ)": -99.4, "r²SCAN-D4": -93.7, "range": "6.5 kJ/mol, 7% of their mean size", "signs": "agree"}, "entropy_at_298_K_J_mol_K": -215.6, "parting": ["Ni–N 1.91 Å, order 0.61", "Si–Cl 4.70 Å, order 0.00"], "forming": ["Ni–Cl 2.17 Å, order 0.89", "Si–N 1.79 Å, order 0.89"], "other_bonds_between_the_two": ["N–Si 2.03 Å, order 0.51"], "charge_on_the_first_reactants_atoms_e": 0.46}, {"what": "an intermediate with both the old and the new bonds", "enthalpy_over_the_free_reactants_at_298_K_kJ_mol": {"ωB97M-V": -57.6, "PW6B95-D3(BJ)": -56.2, "PBE0-D3(BJ)": -63.0, "r²SCAN-D4": -61.4, "range": "6.8 kJ/mol, 11% of their mean size", "signs": "agree"}, "entropy_at_298_K_J_mol_K": -196.9, "parting": ["Ni–N 1.94 Å, order 0.57", "Si–Cl 2.32 Å, order 0.75"], "forming": ["Ni–Cl 2.62 Å, order 0.19", "Si–N 1.77 Å, order 0.93"], "other_bonds_between_the_two": ["Ni–Si 2.55 Å, order 0.29", "Ni–H 1.64 Å, order 0.35"], "charge_on_the_first_reactants_atoms_e": 0.3, "spin_on_them": 0.03}]}, {"whole_spin": "triplet", "tries": 216, "path": "The lowest found. A lower one may exist.", "stages": [{"no_barrier": "On the potential the free reactants can fall together into an intermediate with both the old and the new bonds with no barrier. ωB97X-D3(BJ) single points at 17 places on that approach, from -3 to -39 kJ/mol over those molecules in their lowest spins, show none over 4 kJ/mol, though one between two of them wouldn't show, and that functional and basis tend to bind more than ωB97M-V does."}, {"saddle_between": "an intermediate with both the old and the new bonds and the products' complex, by descents on the potential, whose saddle is like this one", "imaginary_mode_cm-1": "100i", "enthalpy_over_the_free_reactants_at_298_K_kJ_mol": {"ωB97M-V": -18.9, "PW6B95-D3(BJ)": -12.0, "PBE0-D3(BJ)": -21.1, "r²SCAN-D4": 1.0, "range": "22.1 kJ/mol, 167% of their mean size", "signs": "too near zero to tell"}, "of_which_zero_point_kJ_mol": 5.3, "entropy_at_298_K_J_mol_K": -179.9, "parting": ["Ni–N 2.06 Å, order 0.40; summed over that group's 2 donor atoms, 0.74", "Si–Cl 2.29 Å, order 0.75"], "forming": ["Ni–Cl 2.38 Å, order 0.45", "Si–N 1.91 Å, order 0.69"], "charge_on_the_first_reactants_atoms_e": 0.26, "spin_on_them": 1.95, "structure_Å": "Ni 0.00 0.00 0.00; C 2.69 -0.48 1.89; H 2.63 -0.04 2.91; H 3.31 -1.39 1.97; H 3.25 0.24 1.27; N 1.41 -0.72 1.29; C 0.50 -1.53 1.84; C 0.77 -2.34 3.08; H 0.89 -1.67 3.94; H 1.71 -2.90 2.97; H -0.05 -3.04 3.29; N -0.64 -1.50 1.17; C -1.83 -2.21 1.57; H -2.64 -1.97 0.86; H -2.19 -1.93 2.58; H -1.70 -3.31 1.54; C 1.91 1.87 -2.03; H 2.84 1.31 -1.83; H 2.17 2.93 -2.15; H 1.50 1.49 -2.98; N 0.97 1.61 -0.97; C 0.39 2.48 -0.25; C 0.59 3.97 -0.22; H 1.14 4.25 0.69; H 1.15 4.33 -1.09; H -0.39 4.46 -0.19; N -0.56 1.88 0.63; C -0.41 2.28 2.04; H 0.64 2.13 2.36; H -0.70 3.32 2.22; H -1.05 1.63 2.65; Cl -1.87 0.44 -1.40; Si -2.40 2.05 0.14; H -2.99 1.14 1.15; H -2.38 3.44 0.70; Cl -3.94 2.63 -1.20"}]}], "rates": {"whole_spin": "singlet", "°C": [100, 200, 300, 400], "log10_rate_constant_cm3_per_molecule_and_s": {"ωB97M-V": [-11.9, -12.6, -13.0, -13.3], "PW6B95-D3(BJ)": [-12.4, -13.1, -13.4, -13.6], "PBE0-D3(BJ)": [-11.8, -12.6, -13.0, -13.3], "r²SCAN-D4": [-14.4, -14.6, -14.7, -14.7], "range": [2.6, 2.0, 1.7, 1.4]}, "ωB97M-V_log10_chance_per_collision": [-2.3, -3.1, -3.6, -3.9], "ωB97M-V_limited_at_300_°C_by": "a saddle", "ωB97M-V_tunnelling_factor_at_the_highest_saddle": [1.0, 1.0, 1.0, 1.0]}, "doubts": ["Some of these results are doubtful; see the notes after them."], "notes_on_the_results": {"doubts": ["The singlet saddle mixes spins (⟨S²⟩ is 0.66 in ωB97M-V, for 0), so one determinant describes it poorly, and nothing was projected out.", "A complex mixes spins (⟨S²⟩ is 0.20 in ωB97M-V, for 0), so one determinant describes it poorly, and nothing was projected out.", "A complex mixes spins (⟨S²⟩ is 0.32 in ωB97M-V, for 0), so one determinant describes it poorly, and nothing was projected out.", "In DFT the singlet path stops at an intermediate, and the rest of the way wasn't followed, so a higher saddle may have been missed.", "The rate is the singlet path's, which the products in their lowest spins can reach only by a change of spin. That crossing wasn't calculated, and can make it far slower, unless they can first form in that spin at little cost.", "Its highest saddle lies below the free reactants in electronic energy, where transition-state theory overstates the rate. No barrier was sought on the way into the complex before it."]}, "run_times": ["search over shapes, conformers and spins, with the learned potential OrbMol-v2 (31 atoms): 342 s on 16 vCPUs (AMD EPYC).", "ωB97X-D3(BJ) relaxations and vibrations, and single points in four functionals, in PySCF (31 atoms): 16,177 s on 16 vCPUs (AMD EPYC).", "search over shapes, conformers and spins, with the learned potential OrbMol-v2, 3 runs (5 to 19 atoms): 13 to 107 s each on 4 vCPUs (AMD EPYC, Intel Xeon).", "ωB97X-D3(BJ) relaxations and vibrations, and single points in four functionals, in PySCF (5 atoms): 66 s on 4 vCPUs (AMD EPYC).", "ωB97X-D3(BJ) relaxations and vibrations, and single points in four functionals, in PySCF, 2 runs (17 to 19 atoms): 1,093 to 9,311 s each on 8 vCPUs (AMD EPYC, Intel Xeon).", "search for a reaction's path, with the learned potential OrbMol-v2, 4 runs (36 atoms): 2,885 to 4,170 s each on 16 vCPUs (AMD EPYC).", "ωB97X-D3(BJ) saddle search and vibrations, and single points in four functionals, in PySCF, 2 runs (36 atoms): 21,008 to 39,254 s each on 32 vCPUs (AMD EPYC, Intel Xeon).", "ωB97X-D3(BJ) relaxation of a complex, its vibrations, and single points in four functionals, in PySCF, 2 runs (36 atoms): 17,095 to 20,152 s each on 32 vCPUs (AMD EPYC).", "ωB97X-D3(BJ) single points along a path, in PySCF (36 atoms): 18,022 s on 32 vCPUs (AMD EPYC)."]}